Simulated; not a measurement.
{"formula": "SrCu4S3", "space_group": "Cmcm", "property": "surface energy and band edges", "of": {"face": "(0 0 1)", "termination": "half a plane of SrS, with Cu at 1.23 Å beneath it as cut"}, "method": {"name": "r²SCAN on a slab", "program": "dft"}, "notes": ["The cut leaves half of one plane on each side, and a face that ends in a whole plane can have very different values.", "The slab is bare and stoichiometric. A learned potential (PET-OMat) chose its cut and starting positions, from which r²SCAN relaxed it, with its middle held.", "The remaining notes are on the crystal's structure and ground state.", "r²SCAN puts Cu's and Ag's filled d levels too high, so such a compound's gap is typically 0.6 to 1.1 eV too narrow, and can close."], "caution": "Some of these results are doubtful; see the notes after them.", "values": {"surface_energy_J_per_m2": null, "ionisation_energy_eV": null, "electron_affinity_eV": null}, "structure": {"cell": {"a": 3.881, "b": 14.119, "c": 9.963}, "sites": [["Sr", "4c", 0, 0.2443, 0.25], ["Cu", "8f", 0, 0.0018, 0.6263], ["Cu", "8f", 0, 0.4055, 0.5168], ["S", "4c", 0, 0.5666, 0.25], ["S", "8f", 0, 0.1549, 0.5595]], "relaxed_in": "r²SCAN", "starting_structure": "a guess, made by putting other elements into another crystal's structure, and relaxing or resizing it with learned potentials", "slab": {"atoms": 96, "thickness_A": 29.9, "surface_cell": {"a": 7.32, "b": 7.76, "gamma": 105.4}}}, "ground_state": {"method": "r²SCAN", "program": "dft", "energy_above_hull_meV_per_atom": 32, "magnetic_order": "none"}, "notes_on_the_results": {"notes": ["More than 3.5 Å below the face, neighbouring atoms move 0.8 Å against each other as the slab relaxes, so it may no longer be a piece of this crystal. So its figures are unreliable, and none is given as a value.", "The cut breaks 14.6 Sr–S (3.06 to 3.33 Å) and 10.9 Cu–S (2.36 to 2.49 Å) bonds per nm², besides 3.6 Cu–Cu (2.46 Å) contacts, for the two new faces together."], "on_the_method": {"known_error": "None applies, since it gives no value."}}, "run_times": {"this_property": ["The learned potential PET-OMat, first guess at the structure, which DFT may not use (16 atoms): 7 s on 4 vCPUs (AMD EPYC).", "The learned potential PET-OMat, screening and relaxations of candidate slabs, 4 runs (at most 128 atoms): from 1.9 min (1 face) to 24 min (14 faces) on 16 vCPUs (AMD EPYC), summing to 31 min.", "r²SCAN relaxation in a fixed cell, 9 runs (cell with vacuum): from 16 s (32 atoms, 18 k-points, 4 steps) to 2.6 min (144 atoms, 6 k-points, 6 steps) on 16 vCPUs, summing to 10 min.", "r²SCAN single point, 14 runs: from 18 s (32 atoms, 4×4×4 k-mesh) to 6.8 min (48 atoms, 112 k-points, cell with vacuum) on 16 vCPUs, summing to 24 min.", "r²SCAN single point, 4 runs: from 25 s (16 atoms, 128 k-points) to 75 s (32 atoms, 15 k-points, cell with vacuum) on 4 vCPUs (Intel Xeon), summing to 3.2 min.", "r²SCAN single point with band energies, 4 runs (cell with vacuum): from 63 s (48 atoms, 84 k-points, bands at 21 k-points) to 5.2 min (96 atoms, 16 k-points, bands at 20 k-points) on 16 vCPUs, summing to 12 min.", "r²SCAN single point with band energies, 2 runs (16 atoms, bands at 1 k-point): 19 s (81 k-points) and 22 s (80 k-points) on 4 vCPUs (Intel Xeon).", "HSE06 single point with band energies (16 atoms, 81 k-points, bands at 2 k-points): 23 s on 16 vCPUs (AMD EPYC).", "HSE06 single point (16 atoms, 81 k-points): 2.4 min on 16 vCPUs (AMD EPYC).", "HSE06 single point, 2 runs (32 atoms, cell with vacuum): 95 s (18 k-points) and 95 s (15 k-points) on 16 vCPUs (AMD EPYC).", "Together these used 23 vCPU-hours.", "These runs were for 4 cuts of its faces together."]}}